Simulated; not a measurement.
{"material": "amorphous Si₉₀Ta₁₀ oxynitride with 40% N", "family": "silicate, aluminate and oxynitride glasses", "design": {"Al": 0, "Mg": 0, "Sr": 0, "La": 0, "Y": 0, "Sc": 0, "Ta": 10, "Ti": 0, "nitrogen": 40}, "nominal_atomic_percent": {"Si": 33.23, "Ta": 3.69, "O": 37.85, "N": 25.23}, "method": "One small cell of this glass, which a learned potential quenched from the melt. r²SCAN in the DFT code relaxed the atoms without spin, in a cell whose volume the potential had set, and HSE06 was run on the result. A gap lies between a cell's highest filled and lowest empty levels at Γ, so tail and defect states count. The formation energy is from the elements' crystals and O₂ and N₂ molecules, with no correction. The quench is many orders of magnitude faster than any real melt's, and the glass has no hydrogen or pores, so a deposited film may be denser or lighter. This composition may crystallise, unmix or lose nitrogen when it is really melted.", "check_against_measurements": "None of these values has been checked against measurements.", "atoms_in_the_cell": {"N": 21, "O": 30, "Si": 27, "Ta": 3}, "shows_crystalline_order": false, "formation_energy_ev_per_atom": -1.967, "r2scan_gap_ev": 2.666, "hse06_gap_ev": 3.681, "relaxation": {"converged": true, "steps": 8, "energy_change_ev": -0.194, "largest_force_left_ev_per_angstrom": 0.074}, "structure_from_the_learned_potential": {"cubic_cell_side_angstrom": 10.199, "positions_angstrom": {"N": [[1.823, 6.043, 0.848], [9.584, 9.846, 9.301], [1.179, 2.353, 4.608], [4.458, 0.204, 7.059], [3.997, 0.021, 9.438], [8.626, 2.254, 5.938], [6.504, 0.86, 2.867], [4.244, 1.709, 1.291], [1.449, 0.676, 0.356], [5.763, 4.152, 0.471], [5.865, 3.337, 3.095], [2.84, 4.472, 3.19], [0.201, 6.567, 3.218], [8.449, 6.216, 6.739], [3.873, 1.724, 4.2], [4.128, 9.157, 4.687], [7.575, 3.828, 8.153], [0.743, 8.239, 0.939], [4.117, 7.803, 7.242], [5.759, 5.433, 7.872], [6.543, 9.516, 9.143]], "O": [[5.136, 5.883, 2.496], [0.682, 7.093, 5.998], [0.264, 6.765, 8.679], [5.056, 7.13, 9.729], [1.331, 8.831, 4.055], [0.789, 4.748, 7.201], [2.549, 8.016, 9.085], [3.128, 9.678, 2.11], [9.77, 4.546, 4.835], [6.384, 7.749, 5.615], [8.917, 10.002, 1.718], [0.502, 4.017, 1.835], [8.802, 2.815, 3.497], [4.203, 6.427, 4.907], [7.72, 5.166, 2.267], [6.842, 1.378, 7.946], [1.85, 9.983, 7.607], [2.855, 7.271, 2.933], [6.517, 8.626, 1.461], [8.327, 8.878, 7.156], [3.018, 3.818, 5.956], [2.897, 3.7, 0.438], [6.825, 4.251, 5.533], [6.075, 1.238, 5.381], [7.852, 7.596, 9.606], [4.862, 2.874, 8.889], [3.174, 5.294, 8.223], [9.552, 2.055, 8.37], [1.991, 2.683, 8.193], [8.874, 8.144, 4.753]], "Si": [[7.951, 7.75, 6.058], [8.195, 9.034, 8.769], [1.303, 7.11, 2.056], [7.317, 9.937, 2.004], [5.031, 1.824, 2.817], [4.379, 3.072, 0.271], [4.733, 7.803, 5.654], [2.066, 4.496, 1.563], [4.555, 0.569, 5.389], [10.178, 6.163, 7.174], [7.189, 5.03, 6.954], [4.415, 6.445, 8.27], [3.82, 5.874, 3.446], [2.294, 4.122, 7.406], [2.901, 8.929, 3.523], [2.68, 3.045, 4.504], [0.038, 9.756, 0.648], [6.148, 4.655, 2.067], [3.191, 0.409, 0.73], [3.318, 9.241, 8.063], [9.868, 2.859, 4.92], [1.362, 7.226, 9.801], [6.069, 4.089, 8.945], [0.223, 7.685, 4.554], [8.141, 2.308, 7.596], [5.491, 0.468, 8.412], [6.325, 8.096, 10.067]], "Ta": [[9.443, 4.798, 2.992], [0.957, 1.086, 8.662], [7.084, 2.58, 4.551]]}}, "structure_relaxed_by_dft": {"cubic_cell_side_angstrom": 10.199, "positions_angstrom": {"N": [[1.829, 6.043, 0.854], [9.604, 9.819, 9.266], [1.166, 2.322, 4.63], [4.454, 0.245, 7.071], [3.949, 0.036, 9.449], [8.619, 2.32, 5.916], [6.447, 0.779, 2.829], [4.207, 1.715, 1.311], [1.414, 0.651, 0.374], [5.749, 4.152, 0.466], [5.881, 3.306, 3.085], [2.845, 4.464, 3.188], [0.194, 6.593, 3.225], [8.466, 6.225, 6.748], [3.878, 1.719, 4.208], [4.143, 9.152, 4.712], [7.604, 3.818, 8.153], [0.725, 8.226, 0.928], [4.152, 7.814, 7.259], [5.772, 5.414, 7.899], [6.523, 9.618, 9.227]], "O": [[5.143, 5.871, 2.518], [0.698, 7.09, 6.009], [0.282, 6.757, 8.674], [5.049, 7.128, 9.726], [1.335, 8.85, 4.083], [0.789, 4.736, 7.189], [2.549, 8.036, 9.094], [3.098, 9.701, 2.149], [9.816, 4.572, 4.774], [6.39, 7.682, 5.616], [8.861, 9.95, 1.683], [0.522, 4.003, 1.822], [8.775, 2.865, 3.492], [4.188, 6.421, 4.917], [7.71, 5.147, 2.251], [6.886, 1.374, 7.888], [1.86, 9.997, 7.589], [2.858, 7.287, 2.936], [6.494, 8.538, 1.467], [8.217, 8.914, 7.153], [3.025, 3.814, 5.955], [2.924, 3.721, 0.411], [6.799, 4.298, 5.551], [6.096, 1.221, 5.344], [7.799, 7.628, 9.547], [4.945, 2.757, 8.917], [3.181, 5.306, 8.224], [9.592, 2.018, 8.319], [2.032, 2.694, 8.187], [8.888, 8.175, 4.781]], "Si": [[7.95, 7.758, 6.069], [8.162, 9.086, 8.768], [1.296, 7.119, 2.05], [7.258, 9.889, 1.954], [5.04, 1.785, 2.82], [4.397, 3.049, 0.28], [4.742, 7.793, 5.658], [2.09, 4.496, 1.555], [4.555, 0.576, 5.405], [10.195, 6.155, 7.175], [7.208, 5.041, 6.981], [4.434, 6.447, 8.278], [3.816, 5.872, 3.448], [2.306, 4.129, 7.4], [2.909, 8.928, 3.548], [2.66, 3.008, 4.528], [10.198, 9.741, 0.628], [6.144, 4.642, 2.071], [3.162, 0.407, 0.744], [3.328, 9.255, 8.069], [9.864, 2.865, 4.89], [1.367, 7.233, 9.795], [6.099, 4.061, 8.953], [0.234, 7.697, 4.576], [8.182, 2.302, 7.582], [5.488, 0.569, 8.43], [6.299, 8.122, 10.057]], "Ta": [[9.454, 4.807, 2.955], [1.003, 1.084, 8.657], [7.067, 2.628, 4.603]]}}, "run_times": ["a learned potential's quench at 7 K/ps in LAMMPS, 4 melts to a run, 4 runs (398 to 401 atoms): 3,224 to 5,412 s each on 4 vCPUs (AMD EPYC, Intel Xeon).", "a learned potential's quench of 6 small cells in LAMMPS (81 atoms): 264 s on 4 vCPUs (AMD EPYC).", "r²SCAN relaxation, 6 runs (76 to 84 atoms): 23 to 86 s each on 16 vCPUs (AMD EPYC, Intel Xeon).", "r²SCAN single point, 6 runs (76 to 84 atoms): 5 to 22 s each on 16 vCPUs (AMD EPYC, Intel Xeon).", "HSE06 single point, 6 runs (76 to 84 atoms): 10 to 24 s each on 16 vCPUs (AMD EPYC, Intel Xeon)."]}